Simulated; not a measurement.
{"series": "Paramagnetic Os on a cation's site, where that cation's formal charge and the defect's charge add to +2, with S = 1", "what_changes": "the host or the site, and with them perhaps the atom that holds the spin", "about": "These values are gathered from the members' own records, and the series may have further members that aren't given here. A pair of members is compared in the methods that have both. The methods disagree on it if two put it in opposite orders, each by more than any stated margin, and it's otherwise too close to tell if one is within that margin. Signs are counted likewise. A percentage is null where the mean size is within the margin. Agreement between methods doesn't show that they're right.", "quantities": [{"quantity": "the isotropic hyperfine coupling of ¹⁸⁹Os, in MHz", "methods_and_checks": ["These are calculated by DFT in VASP, in HSE06, a dielectric-dependent PBE0, r²SCAN and PBEsol, all at HSE06's static structure, with no spin–orbit coupling. Even in the hybrids, a small isotropic part can be off by tens of per cent or more for that reason, as each record's tests on radicals show. Each cell has one k-point. For the same spin density a coupling goes as 1/S. Against measured couplings, HSE06's median error in size was 7% for nuclei other than transition-metal guests' own, which passed our check, and 39% for those, which missed it: d³ and d⁵ ions were too small, and the d⁷ and d⁸ ions of Co, Ni and Cu too large."], "members": [{"member": "Os_Al(-1) in wurtzite AlN", "note": "the PAW file's error in its metal's a is large", "HSE06": -184.0, "DD-PBE0": -208.0, "PBEsol": -102.0}, {"member": "Os_Ga(-1) in zinc-blende GaAs", "note": "another state is close; the PAW file's error in its metal's a is large", "HSE06": -115.0, "DD-PBE0": -87.7, "PBEsol": -39.1}, {"member": "Os_Ga(-1) in zinc-blende GaP", "note": "another state is close; the PAW file's error in its metal's a is large", "HSE06": -124.0, "DD-PBE0": -104.0, "PBEsol": -50.0}], "agreement": {"margin": 1.0, "all methods": {"on_each_member's_sign": {"agree": 3, "disagree": 0}, "on_each_pair's_order": {"agree": 3, "disagree": 0}}, "DD-PBE0 against HSE06": {"on_each_member's_sign": {"agree": 3, "disagree": 0}, "on_each_pair's_order": {"agree": 3, "disagree": 0}, "mean_difference": 7.77, "mean_absolute_difference_as_percent_of_the_mean_size": 16.9, "mean_absolute_difference_in_changes_between_members_as_percent_of_their_mean_size": 74.3}, "PBEsol against HSE06": {"on_each_member's_sign": {"agree": 3, "disagree": 0}, "on_each_pair's_order": {"agree": 3, "disagree": 0}, "mean_difference": 77.3, "mean_absolute_difference_as_percent_of_the_mean_size": 54.8, "mean_absolute_difference_in_changes_between_members_as_percent_of_their_mean_size": 11.6}}}, {"quantity": "the net spin in the space that is nearer to the guest than to any other atom, in electrons", "methods_and_checks": ["These are calculated by DFT in VASP, in HSE06, a dielectric-dependent PBE0, r²SCAN and PBEsol, all at HSE06's static structure, with no spin–orbit coupling. Even in the hybrids, a small isotropic part can be off by tens of per cent or more for that reason, as each record's tests on radicals show. Each cell has one k-point. For the same spin density a coupling goes as 1/S. Against measured couplings, HSE06's median error in size was 7% for nuclei other than transition-metal guests' own, which passed our check, and 39% for those, which missed it: d³ and d⁵ ions were too small, and the d⁷ and d⁸ ions of Co, Ni and Cu too large."], "members": [{"member": "Os_Al(-1) in wurtzite AlN", "note": "the PAW file's error in its metal's a is large", "HSE06": 1.337, "DD-PBE0": 1.331, "r²SCAN": 1.299, "PBEsol": 1.19}, {"member": "Os_Ga(-1) in zinc-blende GaAs", "note": "another state is close; the PAW file's error in its metal's a is large", "HSE06": 1.124, "DD-PBE0": 0.974, "r²SCAN": 1.04, "PBEsol": 0.841}, {"member": "Os_Ga(-1) in zinc-blende GaP", "note": "another state is close; the PAW file's error in its metal's a is large", "HSE06": 0.985, "DD-PBE0": 0.891, "r²SCAN": 0.909, "PBEsol": 0.772}], "agreement": {"margin": 0.02, "all methods": {"on_each_member's_sign": {"agree": 3, "disagree": 0}, "on_each_pair's_order": {"agree": 3, "disagree": 0}}, "DD-PBE0 against HSE06": {"on_each_member's_sign": {"agree": 3, "disagree": 0}, "on_each_pair's_order": {"agree": 3, "disagree": 0}, "mean_difference": -0.0833, "mean_absolute_difference_as_percent_of_the_mean_size": 7.3, "mean_absolute_difference_in_changes_between_members_as_percent_of_their_mean_size": 40.9}, "r²SCAN against HSE06": {"on_each_member's_sign": {"agree": 3, "disagree": 0}, "on_each_pair's_order": {"agree": 3, "disagree": 0}, "mean_difference": -0.066, "mean_absolute_difference_as_percent_of_the_mean_size": 5.7, "mean_absolute_difference_in_changes_between_members_as_percent_of_their_mean_size": 13.1}, "PBEsol against HSE06": {"on_each_member's_sign": {"agree": 3, "disagree": 0}, "on_each_pair's_order": {"agree": 3, "disagree": 0}, "mean_difference": -0.214, "mean_absolute_difference_as_percent_of_the_mean_size": 18.7, "mean_absolute_difference_in_changes_between_members_as_percent_of_their_mean_size": 38.6}}}]}